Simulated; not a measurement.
{"property": "segregation of a dopant, solute or vacancy to a planar fault", "host": "TaSi2", "host_structure": "C40", "fault": "stacking fault on (0 0 0 1), with a shift of 1/6[2 -1 -1 0]", "guest": "Zr on a site of Ta", "series": ["Guests on sites of Ta at the stacking fault on (0 0 0 1), with a shift of 1/6[2 -1 -1 0] in C40 TaSi2"], "definition": "A segregation energy is that of the cell with the guest at a site, less that with it at the reference, 12.1 Å from the fault's middle. A negative one means that the fault binds the guest.", "method": "r²SCAN, with plane waves and PAW, in a fixed periodic cell of 144 sites, in which the faults lie 26 Å apart and the guest 9.6 Å from its images. The learned potential PET-MAD, which knows no charge, relaxed 15 starts, with the guest or its neighbours pushed off each site. r²SCAN relaxed every atom, from each ideal site, keeping each start's symmetry. The plane waves faded out smoothly about a cutoff of 330 eV, with Gaussian smearing of 0.2 eV, and energies are taken to zero width. It was relaxed on 3×3×1 k-points, and its energy is on 8×8×2. The DFT code's search for lower electronic states ran on each final structure, on the coarser mesh, and included magnetic ones. PBEsol and RPBE repeated the main sites as single points on r²SCAN's structures, at 300 and 300 eV. The structures were scaled by 0.998 for PBEsol and 1.011 for RPBE, which brings the pure host to that functional's own volume. There is no spin–orbit coupling, and no vibration or temperature. Neighbours are listed out to 3.11 Å, or to 1.22 times the nearest one's distance if that is more.", "known_errors": "These segregation energies haven't been checked against measurements. Wider or longer cells, or denser k-meshes, moved the energies of ten substitutional solutes in nonmagnetic elemental metals by 0.005 eV (5%) on average, and at most by 0.02. Larger cells weren't tried in compounds. A search with three times the starts and no symmetry changed one of 13 cases drawn at random, none of them an interstitial, by over 0.01 eV. That was Ni in TiN, by 0.06, which can leave its site in several directions. A metal's expansion is an estimate, corrected by the finer mesh's stress and a guessed stiffness, and can differ by 0.05 Å from its relaxed structure's.", "segregation_energy_on_the_site_nearest_the_fault's_middle_eV": {"r2SCAN": -0.022, "PBEsol": -0.009, "RPBE": -0.02}, "agreement": "A method is within 0.01 of zero, so the sign is unsure. They span 0.013, or 76% of their mean size.", "sites": [{"height_ang": 1.11, "segregation_energy_eV": {"r2SCAN": -0.022, "PBEsol": -0.009, "RPBE": -0.02}, "r2SCAN": {"without_the_guest": {"neighbours_ang": "4 Si at 2.636, 4 Si at 2.745, 2 Si at 2.783", "bader_charge_e": 0.92}, "neighbours_ang": "2 Si at 2.674, 2 Si at 2.679, 2 Si at 2.770, 2 Si at 2.788, 2 Si at 2.823", "move_off_the_site_ang": 0.01, "bader_charge_e": 1.33, "segregation_on_the_coarser_mesh_eV": -0.015}}, {"height_ang": -1.16, "segregation_energy_eV": {"r2SCAN": 0.067, "PBEsol": 0.078, "RPBE": 0.071}, "r2SCAN": {"without_the_guest": {"neighbours_ang": "2 Si at 2.582, 2 Si at 2.677, 2 Si at 2.698, 2 Si at 2.718, 2 Si at 2.861", "bader_charge_e": 0.93}, "neighbours_ang": "2 Si at 2.630, 2 Si at 2.712, 2 Si at 2.728, 2 Si at 2.748, 2 Si at 2.886", "move_off_the_site_ang": 0.03, "bader_charge_e": 1.32, "segregation_on_the_coarser_mesh_eV": 0.063}}, {"height_ang": -3.3, "segregation_energy_eV": {"r2SCAN": 0.023}, "r2SCAN": {"without_the_guest": {"neighbours_ang": "2 Si at 2.615, 2 Si at 2.623, 4 Si at 2.713, 2 Si at 2.849", "bader_charge_e": 0.95}, "neighbours_ang": "2 Si at 2.649, 2 Si at 2.660, 2 Si at 2.738, 2 Si at 2.743, 2 Si at 2.869, 2 Ta at 3.211", "move_off_the_site_ang": 0.01, "bader_charge_e": 1.32, "segregation_on_the_coarser_mesh_eV": 0.033}}, {"height_ang": -12.06, "segregation_energy_eV": {"r2SCAN": -0.002}, "r2SCAN": {"without_the_guest": {"neighbours_ang": "4 Si at 2.604, 4 Si at 2.724, 2 Si at 2.825", "bader_charge_e": 0.94}, "neighbours_ang": "4 Si at 2.641, 4 Si at 2.749, 2 Si at 2.853", "move_off_the_site_ang": 0.0, "bader_charge_e": 1.32, "segregation_on_the_coarser_mesh_eV": 0.0}}, {"height_ang": 12.11, "role": "the reference", "stands_at_eV": 0.0, "r2SCAN": {"without_the_guest": {"neighbours_ang": "4 Si at 2.604, 4 Si at 2.724, 2 Si at 2.825", "bader_charge_e": 0.94}, "neighbours_ang": "4 Si at 2.641, 4 Si at 2.750, 2 Si at 2.851", "move_off_the_site_ang": 0.0, "bader_charge_e": 1.32}}], "change_in_the_fault's_energy_for_each_percent_of_those_sites_mJ_per_m2": {"about": "It's an estimate for dilute guests spread at random, with no segregation. One part sums the energies on the 3 atomic planes of Ta nearest the fault, and is uncertain by about 0.1, from the reference alone. The other is from the fault's own stress, as each per cent changes the lattice by +0.042%, taken as alike along all axes.", "r2SCAN": 2.8, "its_parts": {"from_the_sites": 0.6, "from_the_lattice": 2.2}}, "relaxation_volume_at_the_reference_from_the_cell's_pressure_r2SCAN_ang3": 5.5, "clean_fault_r2SCAN": {"energy_mJ_per_m2": 368, "expansion_along_the_normal_ang": 0.12, "volume_for_each_site_ang3": 14.46}, "perfect_crystal_r2SCAN": {"space_group": "P6_222 (180)", "unstrained_cell_to_which_the_indices_refer": {"a_ang": 4.776, "b_ang": 4.776, "c_ang": 6.558, "alpha": 90.0, "beta": 90.0, "gamma": 120.0}, "bulk_modulus_at_fixed_shape_and_sites_GPa": 196}, "structures_r2SCAN": {"about": "The atoms are those nearest the guest, in Å from it, with z along the fault's normal.", "cell_ang": [[9.552, 0.0, 0.0], [-4.776, 8.273, 0.0], [-1.194, 2.068, 26.35]], "at_a_height_of_1.11_ang": ["Zr 0.000 0.000 0.000", "Si 1.202 -0.794 -2.252", "Si -1.204 0.795 -2.252", "Si 1.184 -0.764 2.278", "Si -1.183 0.767 2.277", "Si 2.408 -1.368 0.023", "Si -2.408 1.369 0.023", "Si 2.427 1.370 0.020", "Si -2.428 -1.370 0.021", "Si 0.001 -2.823 0.023", "Si -0.001 2.823 0.023", "Ta 1.194 2.064 -2.269", "Ta -1.198 -2.064 -2.269", "Ta -1.192 -2.062 2.296", "Ta 1.194 2.066 2.296", "Si 1.206 -3.349 -2.222", "Si -1.208 3.350 -2.223", "Si 1.220 -3.371 2.253", "Si -1.219 3.375 2.254", "Si 3.595 0.789 -2.223", "Si -3.597 -0.788 -2.223", "Si 3.610 0.764 2.253", "Si -3.609 -0.760 2.254", "Si -0.006 -1.291 -4.427", "Si 0.002 1.294 -4.428", "Si 0.066 -1.406 4.452", "Si -0.066 1.412 4.452"], "at_the_reference": ["Zr 0.000 0.000 0.000", "Si 0.055 1.425 2.221", "Si -1.206 -0.761 -2.224", "Si -0.054 -1.427 2.221", "Si 1.208 0.760 -2.223", "Si -2.347 -1.431 0.000", "Si 0.065 2.749 0.000", "Si 2.348 1.430 0.000", "Si -0.064 -2.749 0.000", "Si -2.469 1.425 0.000", "Si 2.470 -1.426 0.000", "Ta -1.193 2.068 -2.192", "Ta -2.387 0.000 2.193", "Ta 2.389 0.000 2.194", "Ta 1.195 -2.069 -2.192", "Si -2.334 -2.730 2.195", "Si 2.336 2.728 2.195", "Si 1.198 3.386 -2.197", "Si -1.195 -3.387 -2.196", "Si -2.444 2.725 2.195", "Si -3.583 0.753 -2.197", "Si 2.445 -2.727 2.195", "Si 3.585 -0.755 -2.197", "Si 1.197 0.755 4.384", "Si -1.196 -0.758 4.385", "Si 0.055 1.416 -4.389", "Si -0.052 -1.417 -4.389", "Ta 0.003 4.146 2.198"]}, "run_times": ["r²SCAN relaxation of the perfect crystal, in the DFT code (9 atoms): 55 s on 8 vCPUs (AMD EPYC).", "a search of a boundary's structures on the learned potential PET-MAD (36 atoms): 29 s on 16 vCPUs (AMD EPYC).", "r²SCAN relaxation of a fault, with single points of it and of the perfect crystal, in the DFT code (36 atoms): 494 s on 16 vCPUs (AMD EPYC).", "a search of a guest's sites and forms on the learned potential PET-MAD (144 atoms): 59 s on 16 vCPUs (AMD EPYC).", "r²SCAN runs of the wide cell without a guest, in the DFT code, 2 runs (144 atoms): 217 to 1,024 s each on 16 vCPUs (AMD EPYC, Intel Xeon).", "r²SCAN relaxation and single point of a guest at one site, in the DFT code, 5 runs (144 atoms): 771 to 2,875 s each on 16 vCPUs (AMD EPYC, AMD EPYC 9755, AMD EPYC 9R45, Intel Xeon).", "PBEsol search for the perfect crystal's volume, in the DFT code (9 atoms): 19 s on 8 vCPUs (AMD EPYC).", "PBEsol single points on r²SCAN's structures, in the DFT code, 3 runs (144 atoms): 1,136 to 1,515 s each on 16 vCPUs (Intel Xeon).", "RPBE search for the perfect crystal's volume, in the DFT code (9 atoms): 19 s on 8 vCPUs (AMD EPYC).", "RPBE single points on r²SCAN's structures, in the DFT code, 3 runs (144 atoms): 643 to 753 s each on 16 vCPUs (AMD EPYC, Intel Xeon 6975P-C)."]}